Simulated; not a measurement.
{"subject": "Diffusion of the Al vacancy along the coincidence interface of RuAl(110) with Ti-terminated TiN(111)", "series": ["Vacancies, alone or with a guest, diffusing along the coincidence interface of RuAl(110) with Ti-terminated TiN(111), in which the moving element changes", "Diffusion of the Al vacancy along interfaces of RuAl (CsCl type), in which the liner or cap changes"], "method": "Plane-wave PAW r²SCAN, at a cutoff of 510 eV, with no spin–orbit coupling, zero-point energy, tunnelling or entropy. The periodic cell has 303 sites and one defect, 8.9 Å from its images. Its size is fixed, as are the atoms at its second interface, 12.9 Å away through the RuAl and 9.5 Å on the other side. The perfect crystal's cell has 128 sites, and meshes that are about as dense. A learned potential proposed the defect's forms and the hops between them, some of several atoms at once, from 4.5 Å into the RuAl, where heights are negative, to 1.0 Å beyond the interface. An optimiser of ours then relaxed on r²SCAN's forces the forms that might be lowest, and the forms and saddles of the lowest routes, aiming at 0.03 eV/Å, on 3 k-points and with a Gaussian smearing of 0.25 eV. Those runs had no spin. Hops in which atoms pass from site to site in a ring round the cell, or that take an antisite about half its width from the rest of the defect, were left out. Each relaxed hop was traced from end to end, in steps that move no atom by more than about 1 Å, so a short one may have no points but its ends and its top. No frequencies were calculated. Each energy is a single point on 17 k-points, with a search for lower electronic states, extrapolated from a smearing of 0.15 eV. There the program solves a few k-points and interpolates to the rest, and the search's trials take a coarser mesh. The other methods are such single points on r²SCAN's deciding structures, on 17 k-points, scaled to their own volume of RuAl: PBEsol (480 eV, lengths × 0.9975) and RPBE (480 eV, lengths × 1.0131). Lengths, charges and moments are r²SCAN's. A route is a chain of hops that carries the defect on without end, at least partly along the named direction, and its migration barrier is its highest point over that defect's lowest form. Either element could hop into the vacancy, making antisites near it (up to three in the search's starts), so the defect is any such group that lacks one Al atom, and it travels whole. Routes that need a second vacancy are left out. The clean interface has the crystal's composition, and a strongly bound defect may mean that a real one doesn't. Each migration barrier counts from the lowest state in its own cell, so where the interface binds the mover it can have a higher one than the crystal and still carry more.", "known_errors": "In random cases without a gap, a second search, twice as hard and on another potential, changed the easiest direction's value by 0.03 eV on average (2% of the mean value), and by over 0.1 eV in 4 of 32, and the other direction's by 0.02 eV on average (1% of the mean value), and by over 0.1 eV in 3 of 32. In tests, mostly of metals' grain boundaries, a new search in a cell of about twice the area changed the easiest direction's value by 0.15 eV on average (8% of the mean value), and by over 0.1 eV in 7 of 12, and the other direction's by 0.13 eV on average (6% of the mean value), and by over 0.1 eV in 3 of 11. One ordered boundary or interface at 0 K isn't a real one, which is more disordered and has many routes. ", "lab_check": "This sort missed its lab check, of activation energies along wires' interfaces. Differences between liners or caps were off by 0.39 eV, or 128% of their measured size. Real liners and caps are often amorphous, and ours are crystals.", "clean_interface": {"method": "r²SCAN", "surface_cells_of_wire_and_partner": [13, 21], "angle_between_their_shortest_lattice_vectors_deg": 11.3, "wire_strain_percent": 0, "partner_principal_strains_percent": [1.7, -1.2], "wire_thickness_A": 12.9, "partner_thickness_A": 9.5, "wire_atoms_in_a_full_layer": 26, "wire_atoms_added_at_the_interface": 0, "wires_outer_layers": [{"atoms": 26, "spacing_from_the_partners_first_layer_A": 2.29}], "pairs_across_the_interface": {"Al-N": {"shortest_A": 3.57}, "Al-Ti": {"shortest_A": 2.63, "within_3.37_A": {"pairs_per_nm2": 20.8, "mean_A": 2.97}}, "Ru-N": {"shortest_A": 3.34}, "Ru-Ti": {"shortest_A": 2.37, "within_3.67_A": {"pairs_per_nm2": 28.1, "mean_A": 2.94}}}, "work_of_separation_J_m2": 4.7, "work_of_parting_one_layer_within_the_wire_J_m2": 4.18, "found_by": "learned potentials' searches over translations and the number of the wire's formula units, with the lowest forms relaxed in r²SCAN. The orientation and termination were chosen, and the interface was kept sharp."}, "doubts": ["Some of these results are doubtful; see the notes after them."], "in_the_perfect_crystal": [{"defect": "the Al vacancy", "searched": {"PET-MAD": {"starts": 131, "forms": 96, "paths": 316}, "r²SCAN": {"forms": 9, "paths": 2, "further_tops_looked_at": 2}}, "forms": [{"form": "A", "antisites": ["Ru on Al, 4.9 Å from the empty site"], "element_of_the_empty_site": "Ru", "emptiest_Ru_site_before_it_was_emptied": {"neighbours_A": {"Al": [2.58, 2.58, 2.58, 2.58, 2.58, 2.58, 2.58, 2.58], "Ru": [2.98, 2.98, 2.98, 2.98, 2.98, 2.98]}, "next_atom_beyond_those_A": 4.22, "Voronoi_volume_A3": 13.3}, "nearest_atom_to_that_site_now_A": 2.59, "over_the_lowest_form_eV": {"r²SCAN": 0.0}}, {"form": "B", "antisites": ["Ru on Al, 2.6 Å from the empty site"], "element_of_the_empty_site": "Ru", "emptiest_Ru_site_before_it_was_emptied": {"neighbours_A": {"Al": [2.58, 2.58, 2.58, 2.58, 2.58, 2.58, 2.58, 2.58], "Ru": [2.98, 2.98, 2.98, 2.98, 2.98, 2.98]}, "next_atom_beyond_those_A": 4.22, "Voronoi_volume_A3": 13.3}, "nearest_atom_to_that_site_now_A": 2.34, "over_the_lowest_form_eV": {"r²SCAN": 0.01}}, {"form": "C", "emptiest_Al_site_before_it_was_emptied": {"neighbours_A": {"Ru": [2.58, 2.58, 2.58, 2.58, 2.58, 2.58, 2.58, 2.58], "Al": [2.98, 2.98, 2.98, 2.98, 2.98, 2.98]}, "next_atom_beyond_those_A": 4.22, "Voronoi_volume_A3": 13.3}, "nearest_atom_to_that_site_now_A": 2.48, "over_the_lowest_form_eV": {"r²SCAN": 0.76}}, {"form": "D", "antisites": ["Al on Ru, 3.0 Å from the empty site", "Ru on Al, 2.6 Å from the empty site", "Ru on Al, 2.6 Å from the empty site"], "element_of_the_empty_site": "Ru", "emptiest_Ru_site_before_it_was_emptied": {"neighbours_A": {"Al": [2.58, 2.58, 2.58, 2.58, 2.58, 2.58, 2.58, 2.58], "Ru": [2.98, 2.98, 2.98, 2.98, 2.98, 2.98]}, "next_atom_beyond_those_A": 4.22, "Voronoi_volume_A3": 13.3}, "nearest_atom_to_that_site_now_A": 2.39, "over_the_lowest_form_eV": {"r²SCAN": 1.12}}, {"form": "E", "antisites": ["Al on Ru, 4.2 Å from the empty site", "Ru on Al, 2.6 Å from the empty site", "Ru on Al, 2.6 Å from the empty site"], "element_of_the_empty_site": "Ru", "emptiest_Ru_site_before_it_was_emptied": {"neighbours_A": {"Al": [2.58, 2.58, 2.58, 2.58, 2.58, 2.58, 2.58, 2.58], "Ru": [2.98, 2.98, 2.98, 2.98, 2.98, 2.98]}, "next_atom_beyond_those_A": 4.22, "Voronoi_volume_A3": 13.3}, "nearest_atom_to_that_site_now_A": 2.31, "over_the_lowest_form_eV": {"r²SCAN": 1.13}}, {"form": "F", "antisites": ["Al on Ru, 4.2 Å from the empty site", "Ru on Al, 2.6 Å from the empty site", "Ru on Al, 2.6 Å from the empty site"], "element_of_the_empty_site": "Ru", "emptiest_Ru_site_before_it_was_emptied": {"neighbours_A": {"Al": [2.58, 2.58, 2.58, 2.58, 2.58, 2.58, 2.58, 2.58], "Ru": [2.98, 2.98, 2.98, 2.98, 2.98, 2.98]}, "next_atom_beyond_those_A": 4.22, "Voronoi_volume_A3": 13.3}, "nearest_atom_to_that_site_now_A": 2.3, "over_the_lowest_form_eV": {"r²SCAN": 1.36}}, {"form": "G", "antisites": ["Al on Ru, 3.0 Å from the empty site", "Ru on Al, 2.6 Å from the empty site", "Ru on Al, 4.9 Å from the empty site"], "element_of_the_empty_site": "Ru", "emptiest_Ru_site_before_it_was_emptied": {"neighbours_A": {"Al": [2.58, 2.58, 2.58, 2.58, 2.58, 2.58, 2.58, 2.58], "Ru": [2.98, 2.98, 2.98, 2.98, 2.98, 2.98]}, "next_atom_beyond_those_A": 4.22, "Voronoi_volume_A3": 13.3}, "nearest_atom_to_that_site_now_A": 2.54, "over_the_lowest_form_eV": {"r²SCAN": 1.44}}, {"form": "H", "antisites": ["Al on Ru, 3.0 Å from the empty site", "Ru on Al, 2.6 Å from the empty site", "Ru on Al, 2.6 Å from the empty site"], "element_of_the_empty_site": "Ru", "emptiest_Ru_site_before_it_was_emptied": {"neighbours_A": {"Al": [2.58, 2.58, 2.58, 2.58, 2.58, 2.58, 2.58, 2.58], "Ru": [2.98, 2.98, 2.98, 2.98, 2.98, 2.98]}, "next_atom_beyond_those_A": 4.22, "Voronoi_volume_A3": 13.3}, "nearest_atom_to_that_site_now_A": 2.35, "over_the_lowest_form_eV": {"r²SCAN": 1.72}}], "main_hops": [{"hop": 1, "between_forms": ["C", "B"], "atoms_that_move_A": [["Ru", 2.24]], "Ru_at_the_top": {"neighbours_A": {"Ru": [2.47, 2.48, 2.48], "Al": [2.61, 2.61, 2.61]}, "next_atom_beyond_those_A": 3.16, "Voronoi_volume_A3": 16.4, "Bader_charge_e": -0.6, "moment_muB": 0.2}, "top_over_its_two_ends_eV": {"r²SCAN": [0.73, 1.49]}, "top_over_the_lowest_form_eV": {"r²SCAN": 1.5}}, {"hop": 2, "between_forms": ["H", "B"], "atoms_that_move_A": [["Al", 2.66], ["Ru", 2.37]], "Al_at_the_top": {"neighbours_A": {"Ru": [2.53, 2.59, 2.7, 2.7, 2.83, 3.02, 3.03], "Al": [2.65, 2.69, 2.69, 2.73, 2.75, 2.76]}, "next_atom_beyond_those_A": 4.09, "Voronoi_volume_A3": 13.9, "Bader_charge_e": 1.49, "moment_muB": -0.0}, "top_over_its_two_ends_eV": {"r²SCAN": [0.89, 2.6]}, "top_over_the_lowest_form_eV": {"r²SCAN": 2.61}}], "lowest_route_in_any_direction": {"hops_in_a_repeat": 4, "repeat_A": 4.21, "highest_hop": 2, "migration_barrier_eV": {"r²SCAN": 2.61, "PBEsol": 2.68, "RPBE": 2.48}}}], "at_the_interface": [{"defect": "the Al vacancy", "searched": {"PET-MAD": {"starts": 811, "forms": 279, "paths": 274}, "r²SCAN": {"forms": 19, "paths": 13}}, "forms": [{"form": "A", "antisites": ["Ru on Al, 2.6 Å from the empty site"], "element_of_the_empty_site": "Ru", "emptiest_Ru_site_before_it_was_emptied": {"height_A": -1.14, "neighbours_A": {"Ti": [2.37], "Al": [2.5, 2.54, 2.6, 2.6, 2.67, 2.73], "Ru": [2.85, 2.99, 3.03]}, "next_atom_beyond_those_A": 3.13, "Voronoi_volume_A3": 14.3}, "nearest_atom_to_that_site_now_A": 2.21, "over_the_lowest_form_eV": {"r²SCAN": 0.0}}, {"form": "B", "antisites": ["Ru on Al, 2.5 Å from the empty site"], "element_of_the_empty_site": "Ru", "emptiest_Ru_site_before_it_was_emptied": {"height_A": -3.43, "neighbours_A": {"Al": [2.43, 2.49, 2.55, 2.58, 2.58, 2.59, 2.59, 2.6], "Ru": [2.91, 2.94, 2.95, 2.98, 3.13, 3.13]}, "next_atom_beyond_those_A": 4.13, "Voronoi_volume_A3": 12.9}, "nearest_atom_to_that_site_now_A": 2.2, "over_the_lowest_form_eV": {"r²SCAN": 0.04}}, {"form": "C", "antisites": ["Ru on Al, 2.5 Å from the empty site"], "element_of_the_empty_site": "Ru", "emptiest_Ru_site_before_it_was_emptied": {"height_A": -3.42, "neighbours_A": {"Al": [2.44, 2.48, 2.54, 2.57, 2.58, 2.59, 2.6, 2.6], "Ru": [2.89, 2.94, 2.97, 2.98, 3.09, 3.16]}, "next_atom_beyond_those_A": 4.13, "Voronoi_volume_A3": 12.9}, "nearest_atom_to_that_site_now_A": 2.24, "over_the_lowest_form_eV": {"r²SCAN": 0.06}}, {"form": "D", "antisites": ["Ru on Al, 2.4 Å from the empty site"], "element_of_the_empty_site": "Ru", "emptiest_Ru_site_before_it_was_emptied": {"height_A": -3.43, "neighbours_A": {"Al": [2.43, 2.49, 2.55, 2.58, 2.58, 2.59, 2.59, 2.6], "Ru": [2.91, 2.94, 2.95, 2.98, 3.13, 3.13]}, "next_atom_beyond_those_A": 4.13, "Voronoi_volume_A3": 12.9}, "nearest_atom_to_that_site_now_A": 2.23, "over_the_lowest_form_eV": {"r²SCAN": 0.18}}, {"form": "E", "antisites": ["Ru on Al, 2.6 Å from the empty site"], "element_of_the_empty_site": "Ru", "emptiest_Ru_site_before_it_was_emptied": {"height_A": -1.11, "neighbours_A": {"Ti": [2.37], "Al": [2.52, 2.54, 2.6, 2.6, 2.65, 2.75], "Ru": [2.87, 3.02, 3.03]}, "next_atom_beyond_those_A": 3.15, "Voronoi_volume_A3": 14.3}, "nearest_atom_to_that_site_now_A": 2.24, "over_the_lowest_form_eV": {"r²SCAN": 0.25}}, {"form": "F", "antisites": ["Ru on Al, 2.7 Å from the empty site"], "element_of_the_empty_site": "Ru", "emptiest_Ru_site_before_it_was_emptied": {"height_A": -1.14, "neighbours_A": {"Ti": [2.37], "Al": [2.5, 2.54, 2.6, 2.6, 2.67, 2.73], "Ru": [2.85, 2.99, 3.03]}, "next_atom_beyond_those_A": 3.13, "Voronoi_volume_A3": 14.3}, "nearest_atom_to_that_site_now_A": 2.19, "over_the_lowest_form_eV": {"r²SCAN": 0.36}}, {"form": "G", "emptiest_Al_site_before_it_was_emptied": {"height_A": -1.5, "neighbours_A": {"Ru": [2.43, 2.44, 2.54, 2.54, 2.57, 2.58], "Ti": [2.63], "Al": [2.81, 2.84, 2.9, 2.91]}, "next_atom_beyond_those_A": 3.92, "Voronoi_volume_A3": 13.4}, "nearest_atom_to_that_site_now_A": 2.22, "over_the_lowest_form_eV": {"r²SCAN": 0.36}}, {"form": "H", "antisites": ["Ru on Al, 2.5 Å from the empty site"], "element_of_the_empty_site": "Ru", "emptiest_Ru_site_before_it_was_emptied": {"height_A": -1.14, "neighbours_A": {"Ti": [2.37], "Al": [2.5, 2.54, 2.6, 2.6, 2.67, 2.73], "Ru": [2.85, 2.99, 3.03]}, "next_atom_beyond_those_A": 3.13, "Voronoi_volume_A3": 14.3}, "nearest_atom_to_that_site_now_A": 2.22, "over_the_lowest_form_eV": {"r²SCAN": 0.37}}, {"form": "I", "antisites": ["Ru on Al, 2.5 Å from the empty site"], "element_of_the_empty_site": "Ru", "emptiest_Ru_site_before_it_was_emptied": {"height_A": -3.33, "neighbours_A": {"Al": [2.47, 2.48, 2.54, 2.54, 2.59, 2.6, 2.61, 2.61], "Ru": [2.95, 2.95, 2.98, 2.99, 3.18, 3.18]}, "next_atom_beyond_those_A": 4.09, "Voronoi_volume_A3": 13.1}, "nearest_atom_to_that_site_now_A": 2.3, "over_the_lowest_form_eV": {"r²SCAN": 0.39}}, {"form": "J", "emptiest_Al_site_before_it_was_emptied": {"height_A": -1.31, "neighbours_A": {"Ru": [2.47, 2.5, 2.53, 2.55, 2.7, 2.74], "Ti": [2.77, 2.96], "Al": [2.81, 2.9, 2.91, 2.96]}, "next_atom_beyond_those_A": 3.43, "Voronoi_volume_A3": 14.2}, "nearest_atom_to_that_site_now_A": 2.28, "over_the_lowest_form_eV": {"r²SCAN": 0.89}}, {"form": "K", "emptiest_Al_site_before_it_was_emptied": {"height_A": -1.26, "neighbours_A": {"Ru": [2.48, 2.53, 2.54, 2.57, 2.67, 2.67], "Ti": [2.74, 3.11], "Al": [2.86, 2.91, 2.98, 2.98]}, "next_atom_beyond_those_A": 3.26, "Voronoi_volume_A3": 14.3}, "nearest_atom_to_that_site_now_A": 2.31, "over_the_lowest_form_eV": {"r²SCAN": 0.97}}, {"form": "L", "emptiest_Al_site_before_it_was_emptied": {"height_A": -1.28, "neighbours_A": {"Ru": [2.48, 2.52, 2.55, 2.55, 2.7, 2.73], "Ti": [2.77, 2.91], "Al": [2.81, 2.89, 2.93, 2.99]}, "next_atom_beyond_those_A": 3.33, "Voronoi_volume_A3": 14.2}, "nearest_atom_to_that_site_now_A": 2.37, "over_the_lowest_form_eV": {"r²SCAN": 0.97}}, {"form": "M", "emptiest_Al_site_before_it_was_emptied": {"height_A": -1.21, "neighbours_A": {"Ru": [2.49, 2.56, 2.57, 2.59, 2.65, 2.66], "Ti": [2.73, 3.0, 3.18], "Al": [2.88, 2.93, 2.99, 3.02]}, "next_atom_beyond_those_A": 3.71, "Voronoi_volume_A3": 14.3}, "nearest_atom_to_that_site_now_A": 2.31, "over_the_lowest_form_eV": {"r²SCAN": 1.16}}, {"form": "N", "antisites": ["Al on Ru, 3.0 Å from the empty site", "Ru on Al, 2.5 Å from the empty site", "Ru on Al, 2.6 Å from the empty site"], "element_of_the_empty_site": "Ru", "emptiest_Ru_site_before_it_was_emptied": {"height_A": -1.02, "neighbours_A": {"Ti": [2.4], "Al": [2.5, 2.56, 2.61, 2.65, 2.65, 2.74]}, "next_atom_beyond_those_A": 3.02, "Voronoi_volume_A3": 14.4}, "nearest_atom_to_that_site_now_A": 1.96, "over_the_lowest_form_eV": {"r²SCAN": 1.55}}, {"form": "O", "antisites": ["Al on Ru, 3.0 Å from the empty site", "Ru on Al, 2.5 Å from the empty site"], "atoms_between_sites": ["Ru"], "element_of_the_empty_site": "Ru", "emptiest_Ru_site_before_it_was_emptied": {"height_A": -1.03, "neighbours_A": {"Ti": [2.38, 3.06, 3.11], "Al": [2.52, 2.54, 2.61, 2.65, 2.66, 2.74], "Ru": [2.99, 3.03, 3.08, 3.17]}, "next_atom_beyond_those_A": 3.65, "Voronoi_volume_A3": 14.3}, "nearest_atom_to_that_site_now_A": 1.88, "over_the_lowest_form_eV": {"r²SCAN": 1.68}}], "main_hops": [{"hop": 1, "between_forms": ["F", "O"], "atoms_that_move_A": [["Al", 2.31], ["Ru", 2.1]], "Al_at_the_top": {"height_A": -1.26, "neighbours_A": {"Ru": [2.47, 2.61, 2.72, 2.72], "Al": [2.49, 2.65, 2.7, 2.77], "Ti": [2.6]}, "next_atom_beyond_those_A": 3.24, "Voronoi_volume_A3": 14.8}, "top_over_its_two_ends_eV": {"r²SCAN": [1.98, 0.65]}, "top_over_the_lowest_form_eV": {"r²SCAN": 2.33}}, {"hop": 2, "between_forms": ["N", "E"], "atoms_that_move_A": [["Al", 2.87], ["Ru", 2.08]], "Al_at_the_top": {"height_A": -1.32, "neighbours_A": {"Ru": [2.59, 2.62, 2.67, 2.83, 3.04], "Al": [2.6, 2.61, 2.63, 2.74], "Ti": [2.61]}, "next_atom_beyond_those_A": 3.55, "Voronoi_volume_A3": 15.6}, "top_over_its_two_ends_eV": {"r²SCAN": [0.91, 2.2]}, "top_over_the_lowest_form_eV": {"r²SCAN": 2.46}}, {"hop": 3, "between_forms": ["J", "K"], "atoms_that_move_A": [["Al", 2.8]], "Al_at_the_top": {"height_A": -1.08, "neighbours_A": {"Ru": [2.36, 2.38, 2.42], "Ti": [2.62, 2.85]}, "next_atom_beyond_those_A": 3.15, "Voronoi_volume_A3": 17.4, "Bader_charge_e": 1.45}, "top_over_its_two_ends_eV": {"r²SCAN": [1.65, 1.57]}, "top_over_the_lowest_form_eV": {"r²SCAN": 2.54}}, {"hop": 4, "between_forms": ["M", "L"], "atoms_that_move_A": [["Al", 2.86]], "Al_at_the_top": {"height_A": -1.07, "neighbours_A": {"Ru": [2.36, 2.39, 2.43], "Ti": [2.61, 2.85]}, "next_atom_beyond_those_A": 3.1, "Voronoi_volume_A3": 17.4}, "top_over_its_two_ends_eV": {"r²SCAN": [1.53, 1.72]}, "top_over_the_lowest_form_eV": {"r²SCAN": 2.69}}], "lowest_route_along_[001]": {"hops_in_a_repeat": 13, "repeat_A": {"[001]": 2.98, "[1-10]": 8.44}, "highest_hop": 4, "migration_barrier_eV": {"r²SCAN": 2.69, "PBEsol": 2.62, "RPBE": 2.36}}, "lowest_route_along_[1-10]": {"hops_in_a_repeat": 13, "repeat_A": {"[001]": 2.98, "[1-10]": 8.44}, "highest_hop": 4, "migration_barrier_eV": {"r²SCAN": 2.69, "PBEsol": 2.62, "RPBE": 2.36}}}], "result": {"in the perfect crystal": {"migration_barrier_eV": {"r²SCAN": 2.61, "PBEsol": 2.68, "RPBE": 2.48}}, "along [001]": {"migration_barrier_eV": {"r²SCAN": 2.69, "PBEsol": 2.62, "RPBE": 2.36}}, "along [1-10]": {"migration_barrier_eV": {"r²SCAN": 2.69, "PBEsol": 2.62, "RPBE": 2.36}}, "segregation_energy_eV_negative_if_bound": {"r²SCAN": -0.91, "PBEsol": -1.0, "RPBE": -0.91}, "easiest_top_over_the_lowest_state_in_the_perfect_crystal_eV": {"r²SCAN": 1.78, "PBEsol": 1.62, "RPBE": 1.46}, "easiest_direction_less_the_perfect_crystal_eV": {"r²SCAN": 0.08, "PBEsol": -0.07, "RPBE": -0.12}, "agreement": "The methods disagree on the sign. In PBEsol and RPBE the migration barrier is lower along the interface. In r²SCAN the migration barrier is higher along the interface. They span 0.20 eV, or 167% of the largest.", "with_the_segregation_energy_counted": {"about": "That difference plus the segregation energy is the change in the activation energy of the flux that this defect carries, while it's dilute and in equilibrium with the perfect crystal. A strongly bound one soon fills its sites, and then gains less. Another defect may carry more.", "easiest_direction_less_the_perfect_crystal_eV": {"r²SCAN": -0.83, "PBEsol": -1.07, "RPBE": -1.02}, "agreement": "The methods agree on the sign. In r²SCAN, PBEsol and RPBE that flux has a lower activation energy along the interface. They span 0.24 eV, or 22% of the largest."}, "log10_rates": {"about": "The common logarithm of (kT/h) exp(−E/kT), per second, with that migration barrier as E. The prefactor is assumed, and entropies and correlation are left out, so it may be off by a few powers of ten. It's for a defect that is already there.", "at_100_C": {"easiest direction": {"r²SCAN": -23.4, "PBEsol": -22.5, "RPBE": -19.0, "spread": 4.4}, "perfect crystal": {"r²SCAN": -22.4, "PBEsol": -23.3, "RPBE": -20.6, "spread": 2.7}}, "at_400_C": {"easiest direction": {"r²SCAN": -7.0, "PBEsol": -6.5, "RPBE": -4.5, "spread": 2.5}, "perfect crystal": {"r²SCAN": -6.4, "PBEsol": -6.9, "RPBE": -5.4, "spread": 1.5}}}}, "structures": {"of": "the Al vacancy, at the interface, relaxed in r²SCAN", "cell_A": [[-2.9827, 8.4365, 0.0], [-17.8964, -4.2182, 0.0], [0.049, 0.2962, 22.4024]], "interface_at_z_A": 11.2, "symbols": "Ru Ru Ru Ru Ru Ru Ru Ru Ru Ru Ru Ru Ru N N N N N N N N N N N N N N N N N N N N N Ti Ti Ti Ti Ti Ti Ti Ti Ti Ti Ti Ti Ti Ti Ti Ti Ti Ti Ti Ti Ti Al Al Al Al Al Al Al Al Al Al Al Al Al Ru Ru Ru Ru Ru Ru Ru Ru Ru Ru Ru Ru Ru Ru Ru Ru Ru Ru Ru Ru Ru Ru Ru Ru Ru Ru Ru Ru Ru Ru Ru Ru Ru Ru Ru Ru Ru Ru Ru Ru Ru Ru Ru Ru Ru Ru Ru Ru Ru Ru Ru Ru Ru Ru Ru Ru Ru Ru Ru Ru Ru Ru Ru Ru Ru Ti Ti Ti Ti Ti Ti Ti Ti Ti Ti Ti Ti Ti Ti Ti Ti Ti Ti Ti Ti Ti N N N N N N N N N N N N N N N N N N N N N Ti Ti Ti Ti Ti Ti Ti Ti Ti Ti Ti Ti Ti Ti Ti Ti Ti Ti Ti Ti Ti N N N N N N N N N N N N N N N N N N N N N Ti Ti Ti Ti Ti Ti Ti Ti Ti Ti Ti Ti Ti Ti Ti Ti Ti Ti Ti Ti Ti Al Al Al Al Al Al Al Al Al Al Al Al Al Al Al Al Al Al Al Al Al Al Al Al Al Al Al Al Al Al Al Al Al Al Al Al Al Al Al Al Al Al Al Al Al Al Al Al Al Al Al Al Al Al Al Al Al Al Al Al Al Al Al Al", "lowest_form_A": [[2.46, -3.58, 21.7], [2.43, 0.59, 21.65], [5.5, -3.69, 21.69], [5.54, 0.42, 21.64], [8.54, -3.8, 21.67], [8.69, 0.41, 21.73], [11.52, -3.85, 21.67], [11.71, 0.44, 21.82], [14.39, -3.86, 21.79], [14.58, 0.6, 21.77], [17.24, -3.67, 21.85], [17.43, 0.62, 21.72], [20.23, -3.58, 21.75], [9.23, -0.11, 18.36], [12.22, -0.7, 18.42], [15.25, -1.31, 18.45], [4.32, -1.76, 18.39], [7.28, -2.34, 18.38], [10.26, -2.91, 18.4], [13.26, -3.51, 18.44], [16.29, -4.15, 18.46], [17.26, 0.86, 18.39], [2.36, -3.97, 18.36], [5.34, -4.56, 18.34], [8.31, -5.13, 18.35], [11.27, -5.74, 18.42], [11.25, 2.1, 18.47], [14.26, 1.48, 18.45], [18.28, -1.94, 18.45], [3.39, -6.77, 18.4], [6.34, -7.37, 18.36], [6.27, 0.48, 18.34], [16.31, 3.66, 18.43], [1.38, -1.17, 18.41], [7.88, 1.0, 19.54], [10.84, 0.4, 19.61], [13.87, -0.18, 19.61], [3.0, -0.6, 19.55], [5.92, -1.18, 19.51], [8.88, -1.78, 19.5], [11.91, -2.39, 19.59], [14.98, -3.02, 19.61], [15.96, 1.95, 19.55], [18.94, 1.32, 19.56], [4.02, -3.47, 19.6], [6.99, -4.0, 19.59], [9.95, -4.54, 19.56], [12.9, -5.14, 19.56], [12.93, 2.61, 19.59], [16.93, -0.79, 19.58], [20.0, -1.41, 19.52], [5.09, -6.22, 19.53], [7.98, -6.8, 19.52], [18.03, -3.61, 19.62], [17.98, 4.23, 19.57], [4.03, -1.59, 21.94], [6.95, -5.81, 21.9], [7.13, -1.67, 21.92], [10.02, -5.96, 21.93], [10.15, -1.69, 21.92], [10.09, 2.45, 22.09], [13.08, -1.67, 21.99], [12.99, 2.6, 22.22], [15.88, -1.57, 22.02], [15.89, 2.76, 22.1], [18.79, -1.5, 21.97], [0.96, -1.46, 21.97], [3.88, -5.7, 21.92], [2.44, -1.86, 1.56], [5.42, -6.1, 1.54], [5.47, -1.91, 1.54], [8.44, -6.15, 1.53], [8.48, -1.95, 1.56], [11.44, -6.18, 1.61], [11.45, -1.94, 1.6], [11.43, 2.27, 1.74], [14.4, -1.91, 1.65], [14.41, 2.34, 1.74], [17.36, -1.87, 1.63], [17.36, 2.38, 1.64], [2.43, -6.06, 1.59], [2.45, 0.22, 3.64], [5.43, -4.01, 3.61], [5.45, 0.2, 3.63], [8.44, -4.03, 3.62], [8.42, 0.18, 3.68], [11.41, -4.03, 3.69], [11.41, 0.19, 3.74], [14.38, -4.02, 3.75], [14.4, 0.2, 3.76], [17.36, -4.01, 3.76], [17.37, 0.22, 3.71], [20.34, -3.99, 3.69], [2.44, -4.0, 3.65], [5.44, -6.12, 5.81], [5.41, -1.91, 5.76], [8.41, -6.11, 5.79], [8.4, -1.88, 5.79], [11.38, -6.11, 5.85], [11.38, -1.89, 5.86], [11.38, 2.32, 5.91], [14.38, -1.9, 5.9], [14.39, 2.3, 5.91], [17.37, -1.93, 5.88], [17.39, 2.28, 5.87], [2.45, -6.14, 5.83], [2.45, -1.93, 5.8], [5.36, -4.01, 7.78], [5.38, 0.24, 7.91], [8.32, -3.97, 7.82], [8.36, 0.25, 7.93], [11.34, -3.96, 7.93], [11.33, 0.24, 7.97], [14.36, -3.99, 8.0], [14.36, 0.2, 7.98], [17.39, -4.06, 7.98], [17.4, 0.14, 7.96], [20.4, -4.1, 7.93], [2.51, -4.1, 7.93], [2.46, 0.15, 7.86], [5.31, -1.94, 10.13], [8.4, -5.98, 10.14], [8.12, -1.85, 10.11], [11.31, -5.97, 10.25], [11.18, -1.83, 10.19], [11.34, 2.38, 10.26], [14.34, -1.84, 10.28], [14.39, 2.26, 10.22], [17.48, -2.01, 10.26], [17.45, 2.14, 10.22], [2.65, -6.32, 10.14], [2.53, -2.08, 10.18], [4.08, -4.28, 10.03], [12.94, 2.61, 12.34], [15.91, 2.08, 12.32], [18.89, 1.52, 12.35], [8.04, 1.0, 12.33], [11.04, 0.4, 12.42], [14.01, -0.19, 12.41], [16.94, -0.78, 12.36], [19.86, -1.37, 12.35], [3.0, -0.61, 12.34], [6.07, -1.2, 12.3], [9.09, -1.78, 12.29], [12.05, -2.37, 12.38], [14.94, -3.01, 12.4], [17.84, -3.59, 12.38], [17.85, 4.28, 12.37], [4.0, -3.34, 12.29], [7.05, -3.97, 12.34], [10.05, -4.67, 12.36], [12.98, -5.28, 12.36], [4.94, -6.18, 12.15], [7.98, -6.82, 12.32], [12.65, 0.96, 13.54], [15.61, 0.38, 13.53], [18.56, -0.2, 13.5], [7.71, -0.68, 13.51], [10.7, -1.26, 13.55], [13.66, -1.85, 13.58], [16.59, -2.44, 13.55], [19.53, -3.04, 13.5], [2.67, -2.24, 13.52], [5.69, -2.86, 13.46], [8.7, -3.47, 13.45], [11.66, -4.07, 13.5], [14.61, -4.68, 13.56], [14.59, 3.18, 13.57], [17.57, 2.6, 13.54], [3.67, -5.05, 13.44], [6.64, -5.67, 13.4], [9.67, -6.3, 13.48], [9.67, 1.53, 13.52], [1.66, 0.58, 13.42], [4.69, -0.08, 13.47], [11.31, 2.08, 14.74], [14.28, 1.5, 14.73], [17.25, 0.92, 14.71], [6.32, 0.47, 14.68], [9.33, -0.12, 14.73], [12.32, -0.72, 14.77], [15.29, -1.32, 14.76], [18.26, -1.91, 14.72], [1.36, -1.09, 14.7], [4.36, -1.74, 14.67], [7.36, -2.35, 14.67], [10.32, -2.94, 14.69], [13.28, -3.54, 14.75], [16.25, -4.13, 14.77], [16.26, 3.72, 14.74], [2.33, -3.91, 14.69], [5.32, -4.55, 14.64], [8.32, -5.15, 14.67], [11.32, -5.76, 14.71], [3.35, -6.74, 14.66], [6.3, -7.34, 14.62], [10.96, 0.43, 15.98], [13.94, -0.17, 16.0], [16.93, -0.78, 15.98], [5.99, -1.21, 15.91], [8.98, -1.8, 15.94], [11.96, -2.4, 15.98], [14.94, -2.99, 16.01], [17.92, -3.59, 15.99], [18.92, 1.42, 15.95], [4.01, -3.42, 15.92], [6.98, -4.01, 15.9], [9.97, -4.61, 15.94], [12.96, -5.2, 15.98], [12.95, 2.63, 16.0], [15.93, 2.04, 15.98], [19.92, -1.4, 15.94], [5.01, -6.22, 15.9], [7.98, -6.82, 15.9], [7.98, 1.02, 15.94], [17.92, 4.24, 15.95], [3.01, -0.59, 15.92], [9.61, 1.56, 17.23], [12.59, 0.98, 17.26], [15.58, 0.35, 17.24], [4.65, -0.05, 17.15], [7.62, -0.66, 17.15], [10.61, -1.26, 17.19], [13.61, -1.86, 17.24], [16.62, -2.46, 17.27], [17.61, 2.54, 17.21], [2.69, -2.3, 17.19], [5.66, -2.88, 17.18], [8.62, -3.46, 17.18], [11.6, -4.05, 17.22], [14.6, -4.67, 17.24], [14.62, 3.16, 17.25], [18.57, -0.28, 17.21], [3.68, -5.09, 17.16], [6.67, -5.68, 17.14], [9.64, -6.27, 17.17], [19.6, -3.08, 17.23], [1.69, 0.54, 17.19], [3.95, 0.22, 1.49], [6.96, -4.03, 1.5], [6.98, 0.16, 1.51], [9.96, -4.06, 1.51], [9.98, 0.15, 1.61], [12.9, -4.05, 1.61], [12.96, 0.18, 1.67], [15.85, -4.0, 1.68], [15.9, 0.23, 1.63], [18.82, -3.95, 1.62], [18.84, 0.26, 1.54], [3.92, -8.17, 1.54], [3.93, -3.97, 1.51], [6.93, -6.13, 3.66], [6.94, -1.92, 3.66], [9.91, -6.14, 3.7], [9.93, -1.92, 3.72], [9.9, 2.3, 3.79], [12.9, -1.91, 3.77], [12.9, 2.31, 3.84], [15.88, -1.9, 3.78], [15.89, 2.32, 3.81], [18.85, -1.9, 3.74], [0.96, -1.89, 3.72], [3.94, -6.12, 3.69], [3.94, -1.9, 3.66], [6.93, -4.01, 5.67], [6.9, 0.22, 5.78], [9.89, -4.0, 5.76], [9.88, 0.22, 5.82], [12.87, -4.0, 5.84], [12.88, 0.21, 5.87], [15.87, -4.02, 5.87], [15.88, 0.19, 5.86], [18.87, -4.03, 5.84], [18.86, 0.18, 5.8], [0.96, 0.19, 5.76], [3.91, -4.03, 5.7], [3.95, 0.21, 5.73], [6.85, -1.86, 7.86], [9.87, -6.08, 7.92], [9.81, -1.86, 7.92], [9.85, 2.36, 8.02], [12.84, -1.87, 8.01], [12.86, 2.32, 8.03], [15.88, -1.93, 8.03], [15.9, 2.25, 8.0], [18.9, -1.99, 7.97], [1.0, -2.0, 7.97], [3.97, -6.2, 7.9], [3.92, -1.91, 7.9], [6.91, -6.13, 7.88], [6.8, 0.31, 9.95], [9.74, -3.85, 9.84], [9.72, 0.28, 10.01], [12.83, -3.88, 9.98], [12.76, 0.24, 10.0], [15.93, -4.04, 10.02], [15.86, 0.16, 9.98], [18.99, -4.19, 9.99], [18.94, 0.04, 9.98], [1.1, 0.04, 9.92], [3.92, 0.28, 9.93], [6.75, -4.08, 9.76]], "top_of_the_easiest_route_A": [[2.46, -3.58, 21.7], [2.43, 0.59, 21.65], [5.5, -3.69, 21.69], [5.54, 0.42, 21.64], [8.54, -3.8, 21.67], [8.69, 0.41, 21.73], [11.52, -3.85, 21.67], [11.71, 0.44, 21.82], [14.39, -3.86, 21.79], [14.58, 0.6, 21.77], [17.24, -3.67, 21.85], [17.43, 0.62, 21.72], [20.23, -3.58, 21.75], [9.23, -0.11, 18.36], [12.22, -0.7, 18.42], [15.25, -1.31, 18.45], [4.32, -1.76, 18.39], [7.28, -2.34, 18.38], [10.26, -2.91, 18.4], [13.26, -3.51, 18.44], [16.29, -4.15, 18.46], [17.26, 0.86, 18.39], [2.36, -3.97, 18.36], [5.34, -4.56, 18.34], [8.31, -5.13, 18.35], [11.27, -5.74, 18.42], [11.25, 2.1, 18.47], [14.26, 1.48, 18.45], [18.28, -1.94, 18.45], [3.39, -6.77, 18.4], [6.34, -7.37, 18.36], [6.27, 0.48, 18.34], [16.31, 3.66, 18.43], [1.38, -1.17, 18.41], [7.88, 1.0, 19.54], [10.84, 0.4, 19.61], [13.87, -0.18, 19.61], [3.0, -0.6, 19.55], [5.92, -1.18, 19.51], [8.88, -1.78, 19.5], [11.91, -2.39, 19.59], [14.98, -3.02, 19.61], [15.96, 1.95, 19.55], [18.94, 1.32, 19.56], [4.02, -3.47, 19.6], [6.99, -4.0, 19.59], [9.95, -4.54, 19.56], [12.9, -5.14, 19.56], [12.93, 2.61, 19.59], [16.93, -0.79, 19.58], [20.0, -1.41, 19.52], [5.09, -6.22, 19.53], [7.98, -6.8, 19.52], [18.03, -3.61, 19.62], [17.98, 4.23, 19.57], [4.03, -1.59, 21.94], [6.95, -5.81, 21.9], [7.13, -1.67, 21.92], [10.02, -5.96, 21.93], [10.15, -1.69, 21.92], [10.09, 2.45, 22.09], [13.08, -1.67, 21.99], [12.99, 2.6, 22.22], [15.88, -1.57, 22.02], [15.89, 2.76, 22.1], [18.79, -1.5, 21.97], [0.96, -1.46, 21.97], [3.88, -5.7, 21.92], [2.47, -1.9, 1.57], [5.45, -6.15, 1.54], [5.5, -1.96, 1.54], [8.47, -6.2, 1.53], [8.51, -2.0, 1.55], [11.47, -6.23, 1.6], [11.48, -1.99, 1.59], [11.46, 2.23, 1.73], [14.44, -1.95, 1.64], [14.44, 2.31, 1.74], [17.39, -1.9, 1.64], [17.39, 2.34, 1.64], [2.46, -6.1, 1.6], [2.52, 0.13, 3.66], [5.49, -4.11, 3.63], [5.49, 0.1, 3.62], [8.49, -4.12, 3.62], [8.48, 0.09, 3.65], [11.47, -4.11, 3.67], [11.49, 0.12, 3.71], [14.44, -4.09, 3.74], [14.45, 0.14, 3.76], [17.42, -4.06, 3.76], [17.43, 0.15, 3.72], [20.41, -4.07, 3.71], [2.51, -4.08, 3.67], [5.54, -6.29, 5.78], [5.52, -2.07, 5.79], [8.52, -6.28, 5.76], [8.49, -2.04, 5.78], [11.49, -6.24, 5.81], [11.47, -2.0, 5.84], [11.46, 2.23, 5.89], [14.45, -1.98, 5.89], [14.45, 2.23, 5.91], [17.44, -2.01, 5.89], [17.46, 2.2, 5.88], [2.55, -6.26, 5.84], [2.56, -2.05, 5.83], [5.6, -4.27, 7.87], [5.63, 0.01, 7.94], [8.52, -4.24, 7.78], [8.52, 0.06, 7.78], [11.5, -4.08, 7.87], [11.35, 0.11, 8.0], [14.44, -4.07, 7.99], [14.42, 0.13, 7.96], [17.46, -4.13, 7.99], [17.46, 0.05, 7.96], [20.49, -4.2, 7.95], [2.6, -4.23, 7.93], [2.6, -0.03, 7.91], [5.52, -2.31, 10.2], [8.87, -6.6, 10.09], [8.27, -2.41, 10.13], [11.61, -6.04, 10.24], [11.13, -1.86, 10.17], [11.43, 2.34, 10.26], [14.4, -1.86, 10.25], [14.45, 2.21, 10.22], [17.51, -2.06, 10.27], [17.5, 2.06, 10.22], [2.72, -6.43, 10.21], [2.6, -2.24, 10.21], [5.77, -6.5, 10.12], [12.9, 2.62, 12.32], [15.89, 2.09, 12.31], [18.87, 1.54, 12.33], [7.91, 1.15, 12.42], [10.92, 0.46, 12.25], [13.99, -0.17, 12.41], [16.93, -0.78, 12.36], [19.85, -1.37, 12.34], [2.93, -0.53, 12.36], [6.03, -1.1, 12.23], [9.02, -1.73, 12.33], [12.0, -2.33, 12.33], [14.92, -3.0, 12.39], [17.82, -3.6, 12.37], [17.81, 4.28, 12.4], [3.95, -3.27, 12.36], [6.9, -3.89, 12.35], [9.94, -4.54, 12.37], [12.92, -5.23, 12.38], [4.87, -6.17, 12.31], [7.86, -6.74, 12.26], [12.59, 0.96, 13.49], [15.59, 0.39, 13.52], [18.54, -0.19, 13.5], [7.65, -0.6, 13.49], [10.66, -1.21, 13.52], [13.63, -1.83, 13.56], [16.57, -2.44, 13.55], [19.5, -3.03, 13.52], [2.64, -2.2, 13.54], [5.63, -2.78, 13.48], [8.61, -3.41, 13.47], [11.6, -4.03, 13.49], [14.58, -4.67, 13.56], [14.57, 3.18, 13.57], [17.55, 2.61, 13.56], [3.59, -5.0, 13.49], [6.58, -5.6, 13.48], [9.56, -6.2, 13.5], [9.62, 1.58, 13.52], [1.6, 0.6, 13.48], [4.63, -0.0, 13.43], [11.28, 2.09, 14.71], [14.26, 1.5, 14.72], [17.22, 0.92, 14.71], [6.26, 0.53, 14.66], [9.29, -0.08, 14.71], [12.27, -0.69, 14.73], [15.26, -1.31, 14.75], [18.23, -1.91, 14.72], [1.33, -1.08, 14.72], [4.32, -1.68, 14.67], [7.3, -2.28, 14.67], [10.29, -2.9, 14.69], [13.24, -3.51, 14.73], [16.22, -4.12, 14.76], [16.23, 3.73, 14.75], [2.3, -3.88, 14.7], [5.27, -4.49, 14.68], [8.27, -5.1, 14.68], [11.27, -5.7, 14.72], [3.3, -6.71, 14.69], [6.26, -7.3, 14.65], [10.94, 0.44, 15.97], [13.92, -0.17, 15.98], [16.91, -0.78, 15.98], [5.96, -1.17, 15.92], [8.95, -1.77, 15.93], [11.94, -2.37, 15.97], [14.92, -2.98, 16.0], [17.9, -3.59, 15.99], [18.9, 1.43, 15.96], [3.98, -3.38, 15.93], [6.96, -3.97, 15.92], [9.94, -4.57, 15.94], [12.93, -5.19, 15.98], [12.93, 2.64, 16.0], [15.91, 2.04, 15.98], [19.89, -1.38, 15.96], [4.98, -6.2, 15.93], [7.95, -6.79, 15.91], [7.95, 1.05, 15.94], [17.9, 4.25, 15.96], [2.99, -0.57, 15.93], [9.61, 1.57, 17.22], [12.58, 0.98, 17.25], [15.57, 0.35, 17.24], [4.64, -0.04, 17.15], [7.61, -0.64, 17.15], [10.6, -1.24, 17.18], [13.6, -1.86, 17.24], [16.61, -2.46, 17.27], [17.6, 2.54, 17.21], [2.68, -2.29, 17.2], [5.65, -2.86, 17.19], [8.61, -3.44, 17.18], [11.59, -4.04, 17.21], [14.59, -4.66, 17.24], [14.61, 3.16, 17.24], [18.56, -0.27, 17.21], [3.67, -5.09, 17.17], [6.66, -5.67, 17.15], [9.63, -6.26, 17.17], [19.58, -3.08, 17.23], [1.68, 0.55, 17.2], [3.98, 0.17, 1.49], [6.99, -4.08, 1.5], [7.01, 0.12, 1.5], [9.99, -4.11, 1.51], [10.02, 0.1, 1.59], [12.94, -4.08, 1.6], [13.01, 0.15, 1.65], [15.89, -4.04, 1.68], [15.93, 0.2, 1.63], [18.86, -3.99, 1.64], [18.87, 0.22, 1.56], [3.95, -8.21, 1.55], [3.96, -4.02, 1.52], [6.99, -6.22, 3.65], [7.0, -2.01, 3.66], [9.98, -6.23, 3.67], [9.99, -2.0, 3.69], [9.97, 2.22, 3.76], [12.96, -1.98, 3.76], [12.96, 2.25, 3.83], [15.93, -1.96, 3.78], [15.95, 2.26, 3.82], [18.91, -1.96, 3.76], [1.03, -1.97, 3.74], [4.0, -6.2, 3.7], [4.01, -1.99, 3.68], [7.01, -4.16, 5.7], [6.98, 0.06, 5.72], [10.0, -4.13, 5.72], [10.0, 0.1, 5.74], [12.97, -4.1, 5.8], [12.92, 0.12, 5.87], [15.94, -4.1, 5.88], [15.95, 0.11, 5.85], [18.94, -4.12, 5.86], [18.95, 0.08, 5.82], [1.06, 0.07, 5.8], [4.04, -4.17, 5.77], [4.07, 0.04, 5.78], [7.01, -2.1, 7.88], [10.08, -6.27, 7.87], [9.9, -2.07, 7.89], [9.98, 2.24, 7.99], [12.92, -1.94, 7.99], [12.92, 2.23, 8.02], [15.94, -2.0, 8.02], [15.97, 2.18, 8.0], [18.99, -2.08, 8.0], [1.09, -2.12, 7.98], [4.11, -6.36, 7.93], [4.09, -2.13, 7.94], [7.09, -6.4, 7.85], [8.37, -0.02, 10.14], [9.99, -4.19, 9.76], [12.9, -3.85, 9.99], [12.81, 0.19, 9.97], [15.98, -4.09, 10.02], [15.91, 0.12, 9.96], [19.05, -4.24, 10.01], [19.0, -0.05, 9.95], [1.19, -0.12, 9.97], [4.16, -4.4, 9.9], [4.2, -0.16, 9.93], [7.18, -4.57, 9.81]]}, "notes_on_the_results": {"doubts": ["For the Al vacancy, in the perfect crystal: the final single point at its lowest form is magnetic, which lowers it by 0.44 eV in r²SCAN, 0.11 eV in PBEsol and 0.19 eV in RPBE, and it wasn't relaxed in that state.", "For the Al vacancy, in the perfect crystal: the final single point at its highest point in any direction is magnetic, which lowers it by 0.10 eV in r²SCAN, and it wasn't relaxed in that state."]}, "run_times": ["search for forms and paths on the learned potential PET-MAD (302 atoms): 15,685 s on 16 vCPUs (AMD EPYC).", "r²SCAN relaxations of forms, paths and saddles in the DFT code, 28 runs (302 atoms): 509 to 6,081 s each on 16 vCPUs (AMD EPYC, Intel Xeon).", "search for forms and paths on the learned potential PET-MAD, 8 runs (127 to 302 atoms): 6 to 3,235 s each on 8 vCPUs (AMD EPYC, Intel Xeon).", "r²SCAN single point, with a search for lower electronic states, in the DFT code, 19 runs (302 atoms): 1,241 to 4,215 s each on 32 vCPUs (AMD EPYC, AMD EPYC 9755, Intel Xeon).", "PBEsol stresses of the perfect crystal, for its lattice, in the DFT code (2 atoms): 5 s on 16 vCPUs (AMD EPYC).", "PBEsol single point, with a search for lower electronic states, in the DFT code, 3 runs (302 atoms): 45 to 47 s each on one H100.", "RPBE stresses of the perfect crystal, for its lattice, in the DFT code (2 atoms): 5 s on 16 vCPUs (AMD EPYC).", "RPBE single point, with a search for lower electronic states, in the DFT code, 3 runs (302 atoms): 42 to 46 s each on one H100.", "r²SCAN single point, with a search for lower electronic states, in the DFT code, 11 runs (127 to 303 atoms): 39 to 91 s each on one H200.", "PBEsol single point, with a search for lower electronic states, in the DFT code, 5 runs (127 to 303 atoms): 22 to 64 s each on one H200.", "RPBE single point, with a search for lower electronic states, in the DFT code, 5 runs (127 to 303 atoms): 21 to 47 s each on one H200.", "r²SCAN relaxations of forms, paths and saddles in the DFT code, 9 runs (127 atoms): 181 to 1,286 s each on 8 vCPUs (AMD EPYC, Intel Xeon).", "r²SCAN single point, with a search for lower electronic states, in the DFT code (128 atoms): 307 s on 16 vCPUs (AMD EPYC)."]}